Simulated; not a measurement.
{"formula": "Pd8AgSi2", "space_group": "Immm", "property": "plasma frequency and Fermi velocity", "method": {"name": "r²SCAN", "program": "The DFT code and BoltzTraP2 26.3.1", "known_error": "In our tests on 28 metals, its plasma frequencies missed the measured ones by 13% in the median and were mostly too high, most of all in the magnets Fe and FeSn, at 1.7 and 2.6 times the measured."}, "notes": ["BoltzTraP2 interpolated the bands from 1513 irreducible k-points. The sums over the Fermi surface are at 300 K, without spin–orbit coupling. The plasma frequency is Drude's, unscreened. All electrons are taken to have one mean free path λ, which isn't calculated. Correlations that make electrons heavier are left out."], "structure": {"cell": {"a": 3.897, "b": 6.945, "c": 12.053}, "sites": [["Pd", "4g", 0, 0.3091, 0], ["Pd", "4i", 0, 0, 0.1523], ["Pd", "8l", 0, 0.2145, 0.3362], ["Ag", "2b", 0, 0.5, 0.5], ["Si", "4j", 0.5, 0, 0.3107]], "relaxed_in": "r²SCAN", "starting_structure": "a guess, made by putting other elements into a known structure and scaling its cell"}, "values": {"plasma_frequency_eV": 4.29, "rms_fermi_velocity_1e5_m_per_s": 5.35, "resistivity_times_mean_free_path_1e-16_ohm_m2": 15.9, "lowest_plasma_frequency_eV": 4.23, "highest_plasma_frequency_eV": 4.38, "resistivity_times_mean_free_path_along_best_axis_1e-16_ohm_m2": 15.3, "resistivity_times_mean_free_path_along_worst_axis_1e-16_ohm_m2": 16.8}, "ground_state": {"method": "r²SCAN", "program": "dft", "energy_above_hull_meV_per_atom": 78, "magnetic_order": "none"}, "notes_on_the_results": {"notes": ["The plasma frequency is 4.38 eV along a, 4.26 along c and 4.23 along b, with a root mean square of 4.29. On their own k-mesh, these sums have 0.36 states per eV and atom at the Fermi level.", "The resistivity times λ is 15.3 × 10⁻¹⁶ Ω m² along c, 15.7 along b and 16.8 along a, with a harmonic mean of 15.9."]}, "run_times": {"this_property": ["r²SCAN single point with band energies, 8 runs (11 atoms, 300 k-points): from 6 s (bands at 93 k-points) to 44 s (bands at 320 k-points) on 16 vCPUs, summing to 3.0 min.", "BoltzTraP2, band interpolation and Boltzmann transport, 4 runs (11 atoms, 5 bands): from 7 s (93 irreducible k-points) to 20 s (1,513 irreducible k-points) on 4 vCPUs (AMD EPYC), summing to 46 s.", "Together these used 52 vCPU-minutes."]}}